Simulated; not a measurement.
{"series": "Adsorption of Hf(OiPr)4 on metals with adsorbed O", "what_changes": "the metal, with its usual cover of O", "about": "These values are gathered from the members' own records, and the series may have further members that aren't given here. A pair of members is compared in the methods that have both. The methods disagree on it if two put it in opposite orders, each by more than any stated margin, and it's otherwise too close to tell if one is within that margin. Signs are counted likewise. A percentage is null where the mean size is within the margin. Agreement between methods doesn't show that they're right.", "quantities": [{"quantity": "adsorption energy, in eV", "methods_and_checks": ["Plane-wave PAW DFT, with one adsorbate in a periodic slab's cell. A learned potential proposed the poses, r²SCAN+rVV10 relaxed the best, and the other functionals took its lowest structure, which they relaxed again on metals and left as it was elsewhere, so another form may be lower in them. Each value is for the lowest structure found in which the adsorbate stays whole, counted from the clean slab and the free adsorbate, and is negative for binding. A member that reacted in every start, or in effect in its lowest structure, is missing. Reactions weren't searched for and no barrier was calculated, so a member with no remark on a lower product may be only metastable too. Members can also differ in their cell, as each one's coverage shows, and unlike surfaces in their slab's thickness and in how fully they're ended."], "members": [{"member": "Mo(110), with half a layer of O in threefold hollows (2×1)", "note": "0.6 per nm²; Hf bonded to the surface's O at 2.17 Å; counted from the monomer, though its vapour can be largely dimers; its class is unchecked against measurements", "r²SCAN+rVV10": -3.24, "rev-vdW-DF2": -2.64, "vdW-DF2": -2.03}, {"member": "Ru(0001), with a quarter layer of O in hcp hollows (2×2)", "note": "0.6 per nm²; Hf bonded to the surface's Ru at 2.78 Å; counted from the monomer, though its vapour can be largely dimers; its class is unchecked against measurements", "r²SCAN+rVV10": -3.33, "rev-vdW-DF2": -2.66, "vdW-DF2": -1.93}, {"member": "W(110), with half a layer of O in threefold hollows (2×1)", "note": "0.6 per nm²; Hf bonded to the surface's O at 2.17 Å; counted from the monomer, though its vapour can be largely dimers; its class is unchecked against measurements", "r²SCAN+rVV10": -3.08, "rev-vdW-DF2": -2.49, "vdW-DF2": -1.83}], "agreement": {"margin": 0.05, "all methods": {"on_each_member's_sign": {"agree": 3, "disagree": 0}, "on_each_pair's_order": {"agree": 2, "disagree": 1}}, "rev-vdW-DF2 against r²SCAN+rVV10": {"on_each_member's_sign": {"agree": 3, "disagree": 0}, "on_each_pair's_order": {"agree": 2, "disagree": 0, "too_close_to_tell": 1}, "mean_difference": 0.62, "mean_absolute_difference_as_percent_of_the_mean_size": 19.3, "mean_absolute_difference_in_changes_between_members_as_percent_of_their_mean_size": 32.0}, "vdW-DF2 against r²SCAN+rVV10": {"on_each_member's_sign": {"agree": 3, "disagree": 0}, "on_each_pair's_order": {"agree": 2, "disagree": 1}, "mean_difference": 1.29, "mean_absolute_difference_as_percent_of_the_mean_size": 40.0, "mean_absolute_difference_in_changes_between_members_as_percent_of_their_mean_size": 76.0}}}]}